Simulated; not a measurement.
{"material": "P2₁3 RhSi(111) on P6₃/mmc ScAl₃C₃(0001)", "family": "metals on semiconductors and insulators", "design": {"substrate": "ScAl3C3", "film": "RhSi", "fit": 1}, "method": "One abrupt interface between two stoichiometric slabs in vacuum, at 0 K, with the film strained to the substrate. Indices are on the axes of each space group's standard setting. Each crystal was relaxed beforehand in r²SCAN+rVV10 in VASP. The learned potential PET-MAD ranked its faces and endings, and with D3 chose the arrangement, and but for magnetic metals and some other magnets set the film's thinning and inner displacements and each slab's far face, which DFT holds as they are. r²SCAN+rVV10 in our DFT code (PAW, 480 eV, dipole correction) relaxed up to 6 Å on each side of the interface, and the same atoms of each slab alone, for up to three pairs of endings. The values are those of the pair with the highest work of separation less the cost of its two cuts, which is the potential's less what the bare slabs gain in DFT. Band edges are those of the unstrained bulk crystals in HSE06, plus any spin–orbit shift from r²SCAN in VASP, lined up by the atoms' potentials in each slab's middle, and followed to the interface along any field there.", "check_against_measurements": {"summary": "The barriers were compared with published measurements on 249 pairs, whatever face was measured and with a pair's two barriers related by its measured gap, and were 0.45 eV off for electrons and 0.53 for holes (root mean square), with the largest misses on wide gaps. Their differences between two substrates under one metal beat predicting none, though for electrons only narrowly without the gaps of over 5 eV, but those between two metals on one substrate didn't: they were 0.44 eV off against 0.38, though 70% of those measured at 0.2 eV or more had the right sign. The works were compared with those of 62 pairs, mostly from liquid drops on ceramics or glass and then raised by 28% (the median by which the solid metals' calculated surface energies exceed their liquids' measured surface tensions), and were 0.76 J/m² too high on average, most of all on nitrides, SiC and diamond, and their differences were worse than predicting none (1.04 against 0.54 J/m²). The dipole is unchecked. Where two metals' barriers were calculated to differ by 0.65 eV or more, the measured difference was typically a third of that, so a ranking of metals is the calculation's, and may not hold in real contacts. The 25 electron barriers that were calculated at 0.6 eV or less, with 1.5 eV or more for holes, were 0.5 eV too low on average. About a fifth of the library was added after this comparison: most of its magnets, ordered alloys and semimetals, every crystal of over 24 atoms, and those with Pr, Nd or a noble gas. Eleven electron barriers with those metals, seven of them Cr's, were then 0.77 eV off, or 0.43 without Cr on BN, which was 2.2 eV too low. Three more were stopped unfinished.", "properties": {"electron barrier": {"bar": "missed, with an error in a change of substrate of 0.63 eV, against a bar of 0.40 and 1.31 for predicting no change", "least_change_taken_as_resolved": "0.65 eV"}, "hole barrier": {"bar": "missed, with an error in a change of substrate of 0.80 eV, against a bar of 0.40 and 1.71 for predicting no change", "least_change_taken_as_resolved": "0.8 eV"}}, "failed": {"a barrier's change between two metals on one substrate": "an error of 0.44 eV, against a bar of 0.40 and 0.38 for predicting no change", "work of separation": "an error in a change of 1.04 J/m², against a bar of 0.45 and 0.54 for predicting no change"}}, "known_limit": "Against measurements of liquid metals on crystals with a gap, this method's works of separation did worse than predicting no change. They are those of ideal, clean faces, and can be many times the measured ones, above all on diamond, SiC and nitrides.", "warnings": ["Nothing tests whether the two crystals would react, or whether this interface could be grown. Other faces, endings or oxygen contents can give very different values."], "caution": "Some of these results are doubtful; see the notes after them.", "substrate": {"formula": "ScAl3C3", "space_group": "P6_3/mmc", "lattice_lengths_A": [3.342, 3.342, 16.691], "face": "(0001)", "cells_in_the_ending": 2, "outer_planes_before_relaxing": "Sc, C₂ at 1.5 Å, Al₂ at 2.2 Å", "hse06_gap_eV": 0.73, "r2scan_rvv10_gap_without_spin_orbit_coupling_eV": 0.26, "spin_orbit_coupling_included": false, "bare_ionisation_energy_eV": 2.17, "bare_electron_affinity_eV": 1.44}, "film": {"formula": "RhSi", "space_group": "P2_13", "lattice_lengths_A": [4.678, 4.678, 4.678], "face": "(111)", "cells_in_the_ending": 1, "outer_planes_before_relaxing": "RhSi, Rh₃ at 1.0 Å, Si₃ at 1.9 Å, RhSi at 2.8 Å", "note": "The lattice lengths are the unstrained crystal's, and the bare levels the strained film's.", "bare_work_function_eV": 4.73}, "fit": "1 cell of RhSi(111) on 4 of ScAl₃C₃(0001), with [1-10] along [11-20], in 38.7 Å² and 124 atoms; the film is strained by +1.1% and +1.1% in the plane and −0.6% along its normal", "values": {"electron_barrier_eV": 0.63, "hole_barrier_eV": 0.1, "work_of_separation_J_per_m2": 3.24, "shortest_distance_across_A": 1.86, "interface_dipole_eV": 2.66}, "standard_errors": {}, "definitions": {"electron_barrier_eV": "The substrate's conduction edge less the Fermi level.", "hole_barrier_eV": "The Fermi level less the substrate's valence edge.", "work_of_separation_J_per_m2": "The energy to part the interface into two relaxed slabs, with the film still strained.", "shortest_distance_across_A": "The shortest distance between an atom of the substrate and one of the film.", "interface_dipole_eV": "How far joining raises the film's levels against the substrate's, from where a common vacuum level puts them."}, "search": ["the learned potential PET-MAD, with D3's dispersion, relaxed 48 placings of 3 pairs of endings, and has a work of separation of 3.32 J/m² for this one", "ScAl₃C₃(0001) is made neutral by a partly filled outer plane, and ends, before relaxing and in 2 cells of its face, in Sc, C₂ at 1.5 Å, Al₂ at 2.2 Å", "RhSi ends, before relaxing and in one cell of its face, in RhSi, Rh₃ at 1.0 Å, Si₃ at 1.9 Å, RhSi at 2.8 Å", "RhSi is chiral, and the search may have laid it in either hand"], "other_endings": ["in the same DFT with RhSi ending in Si, Rh₃ at 0.9 Å, Si₃ at 1.7 Å, RhSi at 2.6 Å, which ranks 0.54 J/m² behind: electron barrier 0.70 eV, hole barrier 0.03 eV, dipole +2.85 eV and work of separation 2.60 J/m² (its joined cell's furthest atom, of Sc, moved 0.46 Å; less sure, for charge in r²SCAN's own bands and states deep in a bare slab's gap)", "in the same DFT with RhSi ending in Rh₃, Si₃ at 0.8 Å, RhSi at 1.7 Å, Rh₃ at 2.7 Å, which ranks 0.86 J/m² behind: electron barrier 0.81 eV, hole barrier −0.08 eV, dipole +2.69 eV and work of separation 2.33 J/m² (its joined cell's furthest atom, of Rh, moved 0.58 Å; less sure, for charge in r²SCAN's own bands, a negative barrier and states deep in a bare slab's gap)"], "bonding": "shortest distance across 1.86 Å (Si–C, the film's atom first); contacts within 1.17 times their covalent radii and 0.7 Å of both atoms' shortest: Si–C 2.6 per nm² at 1.86 Å, Rh–C 2.6 per nm² at 2.27 Å, Rh–Sc 15.5 per nm² at 2.68–3.56 Å, Si–Sc 5.2 per nm² at 3.08–3.09 Å", "structure": {"cell_A": [[-6.685, 0.0, 0.0], [3.342, -5.789, 0.0], [0.0, 0.0, 51.2]], "symbols": "Sc C C Al Al Al C Al C Al Al C C Sc Sc C C Al Al Al C Al C Al Al C C Sc Sc C C Al Al Al C Al C Al Al C C Sc Sc C C Al Al Al C Al C Al Al C C Sc Sc C C Al Al Al C Al C Al Al C C Sc Sc C C Al Al Al C Al C Al Al C C Sc Si Si Si Rh Rh Rh Si Rh Si Si Si Rh Rh Rh Si Rh Si Si Si Rh Rh Rh Si Rh Si Si Si Rh Rh Rh Si Rh Si Si Si Rh Rh Rh Si Rh", "substrate_atoms": 84, "positions_from_the_learned_potential_A": [[-4.89, -2.82, 6.72], [0.09, -1.88, 7.77], [-1.76, -4.87, 7.97], [-1.77, -1.02, 8.37], [-3.25, -3.8, 8.62], [-0.01, -1.94, 10.49], [-1.67, -0.97, 10.49], [-1.67, -4.82, 10.53], [-3.35, -3.87, 10.58], [-1.67, -0.96, 12.55], [-3.34, -3.86, 12.55], [0.0, -1.93, 13.26], [-1.67, -4.82, 13.26], [1.67, -2.89, 14.71], [-1.67, -2.89, 14.71], [-1.67, -0.96, 16.17], [-3.34, -3.86, 16.17], [0.0, -1.93, 16.88], [-1.67, -4.82, 16.88], [-1.67, -0.96, 18.89], [0.0, -1.93, 18.89], [-3.34, -3.86, 18.89], [-1.67, -4.82, 18.89], [0.0, -1.93, 20.9], [-1.67, -4.82, 20.9], [-1.67, -0.96, 21.6], [-3.34, -3.86, 21.6], [1.67, -2.89, 23.06], [-1.67, -2.89, 23.06], [0.0, -1.93, 24.52], [-1.67, -4.82, 24.52], [-1.67, -0.96, 25.23], [-3.34, -3.86, 25.23], [0.0, -1.93, 27.13], [-1.68, -0.97, 27.28], [-1.65, -4.82, 27.46], [-3.35, -3.86, 27.24], [-1.56, -0.91, 29.3], [-3.41, -3.92, 29.25], [-0.04, -1.97, 29.99], [-1.59, -4.78, 29.69], [-1.67, -2.99, 31.13], [-3.22, -5.72, 6.72], [1.76, -4.77, 7.77], [-3.43, -1.98, 7.97], [-0.1, -3.92, 8.37], [-4.92, -0.91, 8.62], [1.66, -4.83, 10.49], [0.0, -3.86, 10.49], [-3.34, -1.93, 10.53], [-5.02, -0.97, 10.58], [0.0, -3.86, 12.55], [-5.01, -0.96, 12.55], [1.67, -4.82, 13.26], [-3.34, -1.93, 13.26], [0.0, 0.0, 14.71], [-3.34, -0.0, 14.71], [0.0, -3.86, 16.17], [-5.01, -0.96, 16.17], [1.67, -4.82, 16.88], [-3.34, -1.93, 16.88], [0.0, -3.86, 18.89], [1.67, -4.82, 18.89], [-5.01, -0.96, 18.89], [-3.34, -1.93, 18.89], [1.67, -4.82, 20.9], [-3.34, -1.93, 20.9], [0.0, -3.86, 21.6], [-5.01, -0.96, 21.6], [0.0, 0.0, 23.06], [-3.34, -0.0, 23.06], [1.67, -4.82, 24.52], [-3.34, -1.93, 24.52], [0.0, -3.86, 25.23], [-5.01, -0.96, 25.23], [1.68, -4.83, 27.08], [0.03, -3.85, 27.21], [-3.37, -1.93, 27.33], [-5.03, -0.96, 27.24], [0.12, -3.78, 29.2], [-5.14, -1.0, 29.3], [1.62, -4.85, 29.99], [-3.38, -1.93, 29.93], [-0.2, -5.79, 31.2], [-0.56, -5.49, 44.47], [-1.34, -1.68, 44.48], [2.44, -4.26, 44.48], [-3.61, -2.06, 43.86], [-6.12, -0.25, 43.86], [0.24, -3.33, 43.86], [-2.05, -3.81, 43.09], [1.29, -5.74, 42.69], [-0.37, -1.62, 41.99], [1.9, -3.46, 41.99], [-4.33, -0.57, 41.99], [-0.39, -3.99, 41.18], [-2.73, -2.29, 41.18], [-3.03, -5.16, 41.18], [1.29, -5.74, 40.29], [-5.39, -1.88, 40.13], [-3.72, -3.56, 39.34], [-1.44, -5.39, 39.34], [-0.99, -2.5, 39.34], [-0.38, -0.17, 38.51], [0.65, -4.19, 38.51], [-3.07, -1.29, 38.51], [-5.39, -1.89, 37.64], [-2.06, -3.82, 37.46], [-0.38, -5.47, 36.62], [-1.43, -1.53, 36.59], [2.37, -4.47, 36.62], [-3.73, -2.01, 35.93], [-6.09, -0.37, 35.78], [0.33, -3.28, 35.91], [-1.98, -3.82, 34.98], [1.31, -5.73, 34.71], [-0.43, -1.47, 33.57], [1.91, -3.42, 34.08], [-4.35, -0.53, 33.88], [-0.28, -3.88, 33.26], [-2.81, -2.27, 33.35], [-3.01, -5.06, 33.16], [2.06, -4.17, 31.67], [-5.33, -1.95, 31.85]], "relaxed_positions_A": [[-4.89, -2.82, 6.72], [0.09, -1.88, 7.77], [-1.76, -4.87, 7.97], [-1.77, -1.02, 8.37], [-3.25, -3.8, 8.62], [-0.01, -1.94, 10.49], [-1.67, -0.97, 10.49], [-1.67, -4.82, 10.53], [-3.35, -3.87, 10.58], [-1.67, -0.96, 12.55], [-3.34, -3.86, 12.55], [0.0, -1.93, 13.26], [-1.67, -4.82, 13.26], [1.67, -2.89, 14.71], [-1.67, -2.89, 14.71], [-1.67, -0.96, 16.17], [-3.34, -3.86, 16.17], [0.0, -1.93, 16.88], [-1.67, -4.82, 16.88], [-1.67, -0.96, 18.89], [0.0, -1.93, 18.89], [-3.34, -3.86, 18.89], [-1.67, -4.82, 18.89], [0.0, -1.93, 20.9], [-1.67, -4.82, 20.9], [-1.67, -0.96, 21.6], [-3.34, -3.86, 21.6], [1.67, -2.89, 23.06], [-1.67, -2.89, 23.06], [0.0, -1.93, 24.52], [-1.67, -4.82, 24.52], [-1.67, -0.96, 25.23], [-3.34, -3.86, 25.23], [0.01, -1.92, 27.13], [-1.65, -0.93, 27.26], [-1.63, -4.84, 27.41], [-3.33, -3.86, 27.24], [-1.53, -0.86, 29.29], [-3.37, -3.94, 29.22], [-0.05, -1.96, 29.99], [-1.59, -4.81, 29.79], [-1.72, -2.95, 31.11], [-3.22, -5.72, 6.72], [1.76, -4.77, 7.77], [-3.43, -1.98, 7.97], [-0.1, -3.92, 8.37], [-4.92, -0.91, 8.62], [1.66, -4.83, 10.49], [0.0, -3.86, 10.49], [-3.34, -1.93, 10.53], [-5.02, -0.97, 10.58], [0.0, -3.86, 12.55], [-5.01, -0.96, 12.55], [1.67, -4.82, 13.26], [-3.34, -1.93, 13.26], [0.0, 0.0, 14.71], [-3.34, 0.0, 14.71], [0.0, -3.86, 16.17], [-5.01, -0.96, 16.17], [1.67, -4.82, 16.88], [-3.34, -1.93, 16.88], [0.0, -3.86, 18.89], [1.67, -4.82, 18.89], [-5.01, -0.96, 18.89], [-3.34, -1.93, 18.89], [1.67, -4.82, 20.9], [-3.34, -1.93, 20.9], [0.0, -3.86, 21.6], [-5.01, -0.96, 21.6], [0.0, 0.0, 23.06], [-3.34, 0.0, 23.06], [1.67, -4.82, 24.52], [-3.34, -1.93, 24.52], [0.0, -3.86, 25.23], [-5.01, -0.96, 25.23], [1.69, -4.81, 27.05], [0.03, -3.85, 27.22], [-3.33, -1.91, 27.43], [-5.01, -0.97, 27.25], [0.1, -3.79, 29.21], [-5.14, -1.02, 29.31], [1.64, -4.79, 30.05], [-3.3, -1.89, 29.82], [-0.19, -5.86, 31.27], [-1.19, -5.64, 44.53], [-1.97, -1.83, 44.54], [1.8, -4.41, 44.54], [-4.24, -2.21, 43.92], [-6.76, -0.4, 43.92], [-0.39, -3.48, 43.92], [-2.69, -3.96, 43.15], [0.66, -5.89, 42.75], [-1.01, -1.77, 42.05], [1.26, -3.61, 42.05], [-4.97, -0.72, 42.05], [-1.03, -4.14, 41.24], [-3.36, -2.44, 41.24], [-3.67, -5.31, 41.24], [0.66, -5.89, 40.35], [-6.03, -2.03, 40.19], [-4.36, -3.71, 39.4], [-2.07, -5.54, 39.4], [-1.63, -2.65, 39.4], [-1.02, -0.32, 38.57], [0.01, -4.34, 38.57], [-3.7, -1.44, 38.57], [-6.03, -2.04, 37.7], [-2.69, -3.97, 37.53], [-1.04, -5.63, 36.69], [-2.08, -1.69, 36.68], [1.72, -4.58, 36.71], [-4.37, -2.18, 35.91], [-6.75, -0.52, 35.86], [-0.29, -3.42, 35.95], [-2.75, -3.99, 35.08], [0.64, -5.88, 34.74], [-1.06, -1.67, 33.84], [1.2, -3.58, 34.02], [-4.97, -0.69, 33.94], [-1.07, -4.09, 33.44], [-3.4, -2.47, 33.29], [-3.72, -5.21, 33.23], [2.07, -3.82, 31.58], [-5.95, -2.0, 32.12]], "largest_force_eV_per_A": 0.036}, "notes_on_the_results": {"warnings": ["Alone, the slab of ScAl₃C₃ has states deep in its gap, as a face that isn't fully reconstructed does. Its bare levels, the dipole and the work may therefore be far from a real surface's.", "The joined cell has rearranged, moving an atom of Si in RhSi by 2.6 Å, and another search could end elsewhere.", "Alone, the slab of RhSi has rearranged, moving an atom of Si by 2.9 Å, much as in the joined cell. Its bare levels are that slab's, and the work is measured against it."]}, "run_times": ["structure search with the learned potential PET-MAD and D3 (124 atoms): 516 s on 16 vCPUs (AMD EPYC).", "r²SCAN+rVV10 potentials and edges of a bulk crystal in our DFT code (14 atoms): 11 s on 16 vCPUs (Intel Xeon).", "HSE06 band edges of a bulk crystal in our DFT code (14 atoms): 7 s on 16 vCPUs (AMD EPYC).", "r²SCAN+rVV10 relaxation of a slab in our DFT code, 5 runs (84 to 124 atoms): 251 to 3,949 s each on 16 vCPUs (AMD EPYC).", "r²SCAN+rVV10 single point of a slab in our DFT code, 4 runs (84 to 124 atoms): 421 to 2,385 s each on 16 vCPUs (AMD EPYC, Intel Xeon).", "r²SCAN+rVV10 relaxation of a slab in our DFT code, 3 runs (40 atoms): 47 to 97 s each on 16 vCPUs (AMD EPYC).", "r²SCAN+rVV10 single point of a slab in our DFT code, 3 runs (40 atoms): 35 to 57 s each on 16 vCPUs (AMD EPYC, Intel Xeon)."]}